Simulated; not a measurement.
{"formula": "Ba2Al6O11", "space_group": "Pnnm", "property": "surface energy and band edges", "of": {"face": "(0 3 1)", "terminations": ["O, with O at 0.18 Å, O at 0.49 Å and BaAlO at 0.72 Å beneath it as cut", "O, with O at 0.26 Å and Al2O at 0.50 Å beneath it as cut"]}, "method": {"name": "r²SCAN on a slab", "program": "dft"}, "notes": ["The cut breaks 10.7 Ba–O (2.59 to 3.28 Å) and 9.5 Al–O (1.75 to 1.94 Å) bonds per nm², for the two new faces together.", "The slab's two sides differ, so its energy and stress are their means, and any pair of numbers is in the order of the terminations.", "The slab is bare and stoichiometric. A learned potential (PET-OMat) chose its cut.", "The remaining notes are on the crystal's structure and ground state.", "The gap in r²SCAN is typically 20 to 30% too narrow, by our tests."], "caution": "Some of these results are doubtful; see the notes after them.", "values": {"mean_surface_energy_J_per_m2": null, "ionisation_energy_eV": null, "electron_affinity_eV": null}, "structure": {"cell": {"a": 4.923, "b": 22.766, "c": 8.483}, "sites": [["Ba", "4g", 0.0305, 0.1558, 0], ["Ba", "4g", 0.3936, 0.6386, 0], ["Al", "2a", 0, 0, 0], ["Al", "2c", 0, 0.5, 0], ["Al", "4e", 0, 0, 0.3327], ["Al", "8h", 0.011, 0.4274, 0.3194], ["Al", "8h", 0.1129, 0.2869, 0.2039], ["O", "4g", 0.0649, 0.2953, 0], ["O", "4g", 0.3274, 0.4579, 0], ["O", "4g", 0.3338, 0.0565, 0], ["O", "8h", 0.011, 0.3501, 0.3058], ["O", "8h", 0.0365, 0.7792, 0.2644], ["O", "8h", 0.1519, 0.9538, 0.1626], ["O", "8h", 0.1763, 0.5461, 0.1601]], "relaxed_in": "r²SCAN", "starting_structure": "a guess, made by putting other elements into another crystal's structure, and relaxing or resizing it with learned potentials", "slab": {"atoms": 228, "thickness_A": 17.0, "surface_cell": {"a": 4.92, "b": 34.15, "gamma": 90.0}}}, "ground_state": {"method": "r²SCAN", "program": "dft", "energy_above_hull_meV_per_atom": 0, "magnetic_order": "none"}, "notes_on_the_results": {"notes": ["As cut, the slab has an electric field inside, from a polar cut or from charge that passes between its sides, and it wasn't relaxed. Another termination of this face needn't have one. Such a field tilts a slab's levels, and makes its energy depend on its thickness. So its figures are unreliable, and none is given as a value."], "on_the_method": {"known_error": "None applies, since it gives no value."}}, "run_times": {"this_property": ["The learned potential PET-OMat, first guess at the structure, which DFT may not use (76 atoms): 13 s on 4 vCPUs (AMD EPYC).", "The learned potential PET-OMat, screening and relaxations of candidate slabs, 8 runs: from 7 s (at most 128 atoms) to 10 min (at most 200 atoms, 4 faces) on 16 vCPUs, summing to 30 min.", "r²SCAN single point, 23 runs: from 16 s (76 atoms, 15 k-points) to 20 min (228 atoms, 33 k-points, cell with vacuum) on 16 vCPUs, summing to 1.8 h.", "r²SCAN relaxation in a fixed cell, 4 runs (cell with vacuum): from 35 s (76 atoms, 8 k-points, 7 steps) to 3.6 min (228 atoms, 4 k-points, 8 steps) on 16 vCPUs (Intel Xeon), summing to 8.0 min.", "r²SCAN single point with band energies, 4 runs: from 16 s (76 atoms, 8 k-points, bands at 1 k-point) to 5.2 min (228 atoms, 5 k-points, bands at 14 k-points, cell with vacuum) on 16 vCPUs (Intel Xeon), summing to 9.6 min.", "HSE06 single point (76 atoms, 8 k-points): 50 s on 32 vCPUs (Intel Xeon).", "HSE06 single point, 2 runs (cell with vacuum): 2.6 min (76 atoms, 6 k-points) and 4.7 min (152 atoms, 3 k-points) on 16 vCPUs (Intel Xeon).", "Together these used 44 vCPU-hours.", "These runs were for 6 cuts of its faces together."]}}